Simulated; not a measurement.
{"material": "amorphous Si₈₅Mg₁₅ oxide", "family": "silicate, aluminate and oxynitride glasses", "design": {"Al": 0, "Mg": 15, "Sr": 0, "La": 0, "Y": 0, "Sc": 0, "Ta": 0, "Ti": 0, "nitrogen": 0}, "nominal_atomic_percent": {"Si": 29.82, "Mg": 5.26, "O": 64.91}, "method": "One small cell of this glass, which a learned potential quenched from the melt. r²SCAN in the DFT code relaxed the atoms without spin, in a cell whose volume the potential had set, and HSE06 was run on the result. A gap lies between a cell's highest filled and lowest empty levels at Γ, so tail and defect states count. The formation energy is from the elements' crystals and O₂ and N₂ molecules, with no correction. The quench is many orders of magnitude faster than any real melt's, and the glass has no hydrogen or pores, so a deposited film may be denser or lighter. This composition may crystallise or unmix when it is really melted.", "check_against_measurements": "None of these values has been checked against measurements.", "atoms_in_the_cell": {"Mg": 4, "O": 52, "Si": 24}, "shows_crystalline_order": false, "formation_energy_ev_per_atom": -2.9, "r2scan_gap_ev": 5.045, "hse06_gap_ev": 6.135, "relaxation": {"converged": true, "steps": 6, "energy_change_ev": -0.106, "largest_force_left_ev_per_angstrom": 0.027}, "structure_from_the_learned_potential": {"cubic_cell_side_angstrom": 10.555, "positions_angstrom": {"Mg": [[3.848, 1.681, 10.113], [1.203, 7.708, 7.511], [2.247, 7.196, 4.894], [7.121, 0.346, 0.256]], "O": [[8.023, 2.805, 0.224], [5.216, 9.024, 6.343], [7.805, 4.32, 2.728], [2.707, 1.603, 5.711], [9.846, 8.574, 10.518], [1.821, 8.426, 9.182], [4.321, 4.315, 2.463], [2.945, 10.321, 7.76], [3.997, 2.025, 8.096], [5.505, 6.407, 6.917], [0.397, 2.784, 5.238], [4.967, 3.753, 6.537], [6.68, 4.645, 4.957], [10.294, 2.911, 9.624], [2.608, 4.018, 4.579], [10.028, 8.562, 2.682], [1.811, 2.146, 3.129], [3.353, 8.399, 1.664], [8.346, 2.669, 4.826], [3.615, 10.213, 10.34], [5.988, 1.127, 6.739], [0.098, 0.331, 3.54], [10.033, 9.234, 5.338], [4.455, 8.305, 8.674], [3.239, 3.318, 0.22], [5.908, 10.505, 4.436], [10.229, 0.286, 9.059], [3.513, 5.968, 0.658], [6.122, 2.329, 3.425], [9.813, 5.598, 3.858], [7.682, 9.652, 6.315], [7.082, 0.182, 2.093], [9.014, 6.533, 1.52], [5.701, 4.341, 0.218], [1.876, 0.108, 1.549], [7.822, 9.868, 9.428], [10.016, 4.204, 1.448], [2.589, 6.231, 3.082], [0.629, 6.584, 5.946], [8.619, 7.11, 5.84], [9.399, 4.612, 6.269], [4.44, 0.317, 2.281], [4.39, 5.748, 4.743], [5.741, 1.669, 10.479], [9.639, 8.588, 7.834], [1.415, 1.898, 7.976], [3.047, 7.483, 6.635], [10.276, 1.663, 1.353], [1.06, 7.064, 1.148], [6.499, 3.101, 8.524], [9.433, 2.118, 7.235], [1.737, 8.807, 4.048]], "Si": [[7.192, 3.444, 3.96], [2.603, 6.953, 1.57], [1.872, 2.588, 4.676], [10.124, 7.722, 1.309], [0.249, 9.318, 3.907], [10.435, 1.777, 8.474], [2.726, 1.285, 7.305], [9.765, 5.979, 5.463], [5.438, 5.16, 5.859], [9.342, 9.473, 9.252], [6.201, 10.229, 5.978], [8.923, 8.643, 6.323], [0.859, 1.087, 2.356], [4.153, 4.453, 0.824], [4.565, 7.764, 7.121], [6.507, 3.055, 10.171], [5.924, 0.71, 3.021], [3.159, 9.253, 9.013], [9.515, 3.035, 5.892], [9.643, 2.918, 0.544], [9.145, 5.185, 2.422], [5.453, 2.494, 7.434], [3.496, 4.967, 3.654], [3.35, 10.001, 1.444]]}}, "structure_relaxed_by_dft": {"cubic_cell_side_angstrom": 10.555, "positions_angstrom": {"Mg": [[3.86, 1.684, 10.116], [1.217, 7.653, 7.543], [2.263, 7.255, 4.899], [6.914, 0.097, 0.214]], "O": [[8.03, 2.869, 0.25], [5.218, 9.045, 6.339], [7.826, 4.328, 2.731], [2.697, 1.612, 5.712], [9.832, 8.588, 10.522], [1.859, 8.411, 9.182], [4.29, 4.297, 2.485], [2.948, 10.323, 7.762], [3.998, 2.039, 8.095], [5.517, 6.427, 6.907], [0.377, 2.764, 5.216], [5.005, 3.761, 6.547], [6.67, 4.677, 4.937], [10.295, 2.919, 9.624], [2.567, 4.026, 4.589], [10.003, 8.576, 2.677], [1.832, 2.133, 3.117], [3.36, 8.388, 1.643], [8.324, 2.689, 4.85], [3.622, 10.218, 10.343], [6.005, 1.137, 6.746], [0.086, 0.343, 3.525], [10.068, 9.239, 5.334], [4.484, 8.327, 8.675], [3.207, 3.279, 0.264], [5.945, 10.521, 4.429], [10.194, 0.291, 9.05], [3.478, 5.931, 0.666], [6.143, 2.34, 3.401], [9.833, 5.616, 3.85], [7.701, 9.661, 6.309], [7.08, 0.179, 2.058], [9.01, 6.537, 1.507], [5.67, 4.285, 0.244], [1.863, 0.094, 1.541], [7.798, 9.797, 9.377], [10.041, 4.213, 1.461], [2.598, 6.247, 3.103], [0.655, 6.594, 5.932], [8.643, 7.121, 5.827], [9.424, 4.632, 6.266], [4.444, 0.304, 2.273], [4.352, 5.739, 4.785], [5.757, 1.627, 10.478], [9.667, 8.576, 7.823], [1.417, 1.895, 7.992], [3.06, 7.517, 6.649], [10.293, 1.676, 1.338], [1.051, 7.079, 1.181], [6.493, 3.094, 8.553], [9.437, 2.146, 7.243], [1.736, 8.828, 4.014]], "Si": [[7.19, 3.463, 3.957], [2.599, 6.947, 1.574], [1.859, 2.579, 4.667], [10.113, 7.736, 1.309], [0.248, 9.328, 3.885], [10.429, 1.781, 8.481], [2.729, 1.294, 7.304], [9.788, 5.997, 5.453], [5.441, 5.174, 5.864], [9.326, 9.457, 9.235], [6.225, 10.245, 5.975], [8.948, 8.651, 6.312], [0.857, 1.09, 2.344], [4.129, 4.416, 0.84], [4.577, 7.785, 7.125], [6.517, 3.022, 10.204], [5.948, 0.714, 3.0], [3.174, 9.25, 9.015], [9.507, 3.054, 5.9], [9.644, 2.938, 0.548], [9.16, 5.201, 2.417], [5.468, 2.498, 7.449], [3.476, 4.969, 3.667], [3.339, 9.993, 1.457]]}}, "run_times": ["a learned potential's quench at 7 K/ps in LAMMPS, 4 melts to a run, 4 runs (399 atoms): 3,526 to 4,240 s each on 4 vCPUs (AMD EPYC, Intel Xeon).", "a learned potential's quench of 6 small cells in LAMMPS (80 atoms): 248 s on 4 vCPUs (AMD EPYC).", "r²SCAN relaxation, 6 runs (80 to 82 atoms): 22 to 57 s each on 16 vCPUs (AMD EPYC).", "r²SCAN single point, 6 runs (80 to 82 atoms): 6 to 34 s each on 16 vCPUs (AMD EPYC, Intel Xeon).", "HSE06 single point, 6 runs (80 to 82 atoms): 16 to 47 s each on 16 vCPUs (AMD EPYC, Intel Xeon)."]}